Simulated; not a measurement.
{"property": "nucleation of a metal on a surface: a small cluster, flat against heaped", "metal": "Pt", "atoms": 3, "substrate": "Si(111), with one CH₃ on each top Si atom", "series": ["Pt clusters on Si(111), with one CH₃ on each top Si atom, by the number of atoms", "Clusters of 3 atoms on Si(111), with one CH₃ on each top Si atom, by the metal", "Clusters of 3 Pt atoms, by the substrate"], "slab": "The slab was cut from the bulk crystal, with 3 bilayers and an H-capped back. The lowest bilayer and its H are held. Its cell has 99 atoms. A cluster on top may be only metastable, and bindings can't be compared between metals here.", "method": "Plane-wave PAW DFT, with a dipole correction, a 2×2 k-mesh and 0.03 eV of Gaussian smearing, from which the energies are extrapolated to none. r²SCAN+rVV10 (cutoff 570 eV) chose the structures. PBEsol (510 eV) and rev-vdW-DF2 (510 eV) relaxed those again wherever they give a value, with no wider search. All are on r²SCAN+rVV10's lattice. In the DFT code each final energy had a search for lower electronic states with collinear spins, which doesn't try every magnetic order. There is no spin–orbit, zero-point or thermal term, and no vibrations were calculated. The free atom is in each method's lowest state, which needn't be the real atom's.", "search": "The learned potentials PET-MAD-S v1.6.0 and PET-OMat-S v1.0.0 (with D3) and a third one relaxed 470 random, grown and altered starts, some of them as deep as the lone adatom, and any that split or came within 4.3 Å of its periodic image was dropped. r²SCAN+rVV10 at 450 eV on a 1×1 k-mesh shifted off Γ began to relax 21 of their low structures, and went on with 8, of which 5 had the full settings. A potential also chose some of the relaxations' steps, but every structure here ends on DFT's own forces (at most 0.06 eV/Å, or 0.08 in the other relaxed methods).", "definitions": "A cluster is heaped if an atom sits on top of others, or stands over 1.2 Å above one and clearly further from the slab, so an upright one counts. Any other is called flat, and can be tilted, puckered or even three-dimensional. Either may be a saddle. One under which a bond of the slab has parted counts apart, as reacted. Reactions, alloying and defects weren't searched for. But for their difference, the energies are of the lower of flat and heaped, and a positive binding is a gain.", "known_errors": "This method missed our own marks against measurements. In r²SCAN+rVV10, dimers' binding on metals had a median error of 47% (0.09 eV; always guessing the measured median gives 34%), too strong in 6 of 14, with the right sign in 10 of 11 changes over 0.1 eV. Lone atoms' binding, nearly all on metals, had a median error of 26% (0.53 eV; always guessing the measured median gives 15%), too strong in 21 of 26, with the right sign in 48 of 62 changes over 0.1 eV. Whether the flat cluster of six is the lower gave the observed wetting in 50 of 59 pairs, and wrongly said 'wets' in 9 and 'does not wet' in 0, while guessing that metals alone are wetted gets 50. No nitride, silica or passivated face was among these. A search of twice the effort from another seed, on 25 random pairs of this sort, ended over 0.1 eV lower for 8 of 129 structures and as much higher for 1 (by at most 1.2 eV, or 11% of that one's binding against free atoms). It found 6 forms that the first hadn't, and missed 3. With a denser mesh (and a metal one layer thicker) or a wider sheet, the binding per atom of 12 clusters of four against free atoms moved by at most 0.09 eV (2%). Heaped less flat moved by at most 0.11 eV (10% of its mean size), but for one case whose new search missed the lowest heap, by 2.0 eV.", "doubts": ["Some of these results are doubtful; see the notes after them."], "agreement_on_the_sign": {"binding per atom, against lone adatoms": "all 2 methods agree"}, "changes_of_form": ["In PBEsol the flat cluster became heaped.", "In PBEsol the heaped cluster reacted with the surface."], "reacted_over_the_lowest_intact_in_r²SCAN+rVV10_eV": -4.9, "structures_in_r²SCAN+rVV10": {"surface_cell_ang": [[11.53, 0.0], [-5.77, 9.99]], "flat": {"shape": "planar", "raised_atoms": 0, "distances_between_neighbours_ang": [2.45, 2.45, 2.45], "each_atom's_nearest_in_the_slab_ang": ["H 2.80, H 2.97", "H 2.78, H 3.01", "H 2.73, H 2.94"], "heights_over_the_clean_slab's_highest_atom_but_H_ang": [3.02, 3.02, 2.96], "largest_move_of_a_slab_atom_but_H_ang": 0.03, "bader_charge_e": -0.05, "atoms'_Hirshfeld_moments_muB": [0.1, 0.1, 0.1], "moment_of_the_cell_muB": 0.1, "highest_filled_and_lowest_empty_level_on_the_mesh_from_the_vacuum_eV": [-4.45, -4.39], "binding_within_the_cluster_lifted_off_and_frozen_eV": 7.45, "binding_of_that_frozen_cluster_to_the_slab_eV": 0.57, "distance_to_its_periodic_image_ang": 9.1, "atoms_from_its_middle_ang": ["Pt -1.22 0.71 0.02", "Pt 0.00 -1.41 0.02", "Pt 1.22 0.71 -0.04"], "nearest_slab_atoms_ang": ["H 1.58 -0.18 -2.60", "H -0.90 -1.25 -2.60", "H -0.60 1.47 -2.61", "H 1.03 2.11 -2.61", "H -2.29 -0.17 -2.61", "H 1.37 -1.92 -2.62", "H 3.23 1.42 -2.61", "H -0.35 -3.46 -2.61", "H -2.79 2.07 -2.60"]}, "heaped": {"shape": "planar", "raised_atoms": 1, "distances_between_neighbours_ang": [2.46, 2.47, 2.64], "each_atom's_nearest_in_the_slab_ang": ["Si 2.27, Si 2.38, Si 2.41", "H 1.77, C 2.37", "H 2.87, H 2.89, H 3.12, H 3.17, H 3.22, H 3.28"], "heights_over_the_clean_slab's_highest_atom_but_H_ang": [-0.58, 1.16, 1.86], "largest_move_of_a_slab_atom_but_H_ang": 1.05, "bader_charge_e": -1.53, "atoms'_Hirshfeld_moments_muB": [0.2, 0.4, 0.2], "moment_of_the_cell_muB": 1.0, "work_function_eV": 4.4, "binding_within_the_cluster_lifted_off_and_frozen_eV": 7.23, "binding_of_that_frozen_cluster_to_the_slab_eV": 2.72, "distance_to_its_periodic_image_ang": 9.5, "atoms_from_its_middle_ang": ["Pt 0.48 -0.25 -1.39", "Pt -1.24 0.74 0.34", "Pt 0.77 -0.49 1.05"], "nearest_slab_atoms_ang": ["H -2.10 2.14 -0.34", "Si 1.19 -0.72 -3.50", "H -3.39 0.73 -0.43", "H -1.94 -1.41 -0.21", "H 0.27 2.45 -0.18", "C -3.07 1.70 -0.83", "Si 0.99 1.81 -2.47", "Si -1.05 -1.76 -2.51", "H 3.23 -0.85 -0.39", "H 2.40 -2.41 -0.38", "C -1.69 -2.30 -0.80", "C 1.16 2.65 -0.78", "H -0.94 -2.84 -0.23", "H -3.80 2.44 -0.49", "H 2.01 2.27 -0.22", "C 3.24 -1.86 -0.82", "Si 3.10 -1.79 -2.71", "H -1.26 4.00 -0.39"]}, "reacted": {"shape": "planar", "distances_between_neighbours_ang": [2.89, 2.9], "each_atom's_nearest_in_the_slab_ang": ["Si 2.36, Si 2.36, Si 2.42, Si 2.45, Si 2.49, Si 2.51", "Si 2.36, Si 2.37, Si 2.43, Si 2.46, Si 2.48, Si 2.50", "C 2.12, Si 2.36, Si 2.40, Si 2.41"], "heights_over_the_clean_slab's_highest_atom_but_H_ang": [-2.17, -2.17, -1.31], "slab_bonds_parted": {"C–Si": 1}, "largest_move_of_a_slab_atom_but_H_ang": 1.55, "bader_charge_e": -3.79, "atoms'_Hirshfeld_moments_muB": [0.0, 0.0, 0.0], "moment_of_the_cell_muB": 0.0, "highest_filled_and_lowest_empty_level_on_the_mesh_from_the_vacuum_eV": [-3.75, -3.66], "distance_to_its_periodic_image_ang": 7.8, "atoms_from_its_middle_ang": ["Pt -0.34 1.96 -0.29", "Pt 1.52 -1.29 -0.28", "Pt -1.18 -0.67 0.57"], "nearest_slab_atoms_ang": ["C -0.95 -0.57 2.68", "Si -0.32 -0.19 -1.57", "Si 3.45 -2.56 -0.77", "Si 1.58 3.25 0.21", "Si -0.48 4.27 -0.77", "Si 3.58 -0.23 0.20", "Si -2.52 0.83 -0.74", "Si -0.54 -2.61 -0.72", "Si 1.83 1.05 -0.87", "Si -2.47 3.10 0.15", "Si 1.48 -3.70 0.15", "H -0.47 0.38 2.94", "H -0.30 -1.37 3.04", "H -1.88 -0.62 3.25", "H -2.11 -2.80 2.44", "H 2.50 -0.09 2.42", "Si -4.32 -0.32 0.13", "H -2.05 2.17 2.39", "H 0.65 3.18 2.51", "H 1.93 -2.90 2.46", "Si -2.43 -3.62 0.13", "H -3.89 -1.16 2.42", "C 3.54 -0.14 2.10", "C 1.67 3.14 2.10", "C -2.54 3.08 2.05"]}}, "lone_adatom": {"binding_against_the_free_atom_eV": {"PBEsol": 4.56}, "in_r²SCAN+rVV10": {"each_atom's_nearest_in_the_slab_ang": ["C 2.03, Si 2.16"], "heights_over_the_clean_slab's_highest_atom_but_H_ang": [-0.3], "slab_bonds_parted": {"C–Si": 1}, "largest_move_of_a_slab_atom_but_H_ang": 1.62, "atoms'_Hirshfeld_moments_muB": [0.0], "moment_of_the_cell_muB": 0.0, "highest_filled_and_lowest_empty_level_on_the_mesh_from_the_vacuum_eV": [-4.24, -3.23]}}, "free_atom's_unpaired_electrons": {"r²SCAN+rVV10": 2.0, "PBEsol": 2.0, "HSE06+D3(BJ)": 2.0}, "bulk_metal_cohesive_energy_eV": {"r²SCAN+rVV10": 6.11, "PBEsol": 6.41}, "clean_slab_in_r²SCAN+rVV10": {"band_edges_from_the_vacuum_on_a_3x3_mesh_through_Gamma_eV": [-3.96, -2.72]}, "other_runs": "Those of the lone adatom, the clean slab and the other references are in this pair's record of two atoms, and each smaller cluster's in its own.", "notes_on_the_results": {"doubts": ["Under the heaped cluster, a slab atom over 4.5 Å away moved by 0.4 Å, so its energy may include a change of the surface itself.", "The lone adatom has reacted with the surface and this cluster hasn't, so its bindings against lone adatoms include the cost of undoing that, and don't say how atoms bind when they meet on the intact surface.", "The flat cluster rests on top of the surface's caps, 3.5 Å higher than the foot of the heaped one, which reaches between them, so heaped less flat isn't a preference of shape. Starts at the lone adatom's depth left no lower intact flat one, though a flat one between them may have been missed.", "The lowest cluster of 2 lies at another depth than this size's, by over 1.5 Å. So a binding that counts from such a one includes a change of place, and can be large and of either sign.", "No structure on an intact surface was found with 1 Pt, so the energies use the reacted one, and include its reaction.", "With 2 and 3 Pt a reacted structure lies lower in r²SCAN+rVV10, so the intact ones that the energies use are only metastable.", "The program questioned the state or energy of the free atom in PBEsol (fractionally_occupied_shell) and the free atom in rev-vdW-DF2 (fractionally_occupied_shell)."]}, "run_times": ["relaxations with a learned potential, and not DFT, 3 runs (102 atoms): 2 to 19 s each on one shared H100.", "search for a cluster's structures on the learned potential PET-MAD-S v1.6.0 (102 atoms): 529 s on 8 vCPUs (Intel Xeon).", "search for a cluster's structures on the learned potential PET-OMat-S v1.0.0 (102 atoms): 776 s on 8 vCPUs (Intel Xeon).", "r²SCAN+rVV10 points of a first look at a cluster (first steps chosen on PET-MAD-S v1.6.0, corrected to them), in the DFT code, 6 runs (102 atoms): 89 to 404 s each on 8 vCPUs (AMD EPYC, Intel Xeon).", "r²SCAN+rVV10 points of a first look at a cluster (first steps chosen on PET-OMat-S v1.0.0, corrected to them), in the DFT code, 9 runs (102 atoms): 84 to 323 s each on 8 vCPUs (AMD EPYC, AMD EPYC 9755, Intel Xeon).", "r²SCAN+rVV10 points of a first look at a cluster, in the DFT code, 4 runs (102 atoms): 84 to 184 s each on 8 vCPUs (AMD EPYC, Intel Xeon).", "r²SCAN+rVV10 points that relax a cluster (first steps chosen on PET-MAD-S v1.6.0, corrected to them), in the DFT code, 2 runs (102 atoms): 72 to 227 s each on 8 vCPUs (AMD EPYC, Intel Xeon).", "r²SCAN+rVV10 points that relax a cluster (first steps chosen on PET-OMat-S v1.0.0, corrected to them), in the DFT code, 4 runs (102 atoms): 41 to 258 s each on 8 vCPUs (AMD EPYC, AMD EPYC 9755, Intel Xeon).", "r²SCAN+rVV10 points that relax a cluster, with the search for lower states (first steps chosen on PET-OMat-S v1.0.0, corrected to them), in the DFT code, 4 runs (102 atoms): 458 to 2,273 s each on 16 vCPUs (Intel Xeon, Intel Xeon 6975P-C).", "search for a cluster's structures at the lone adatom's depth, on the learned potential PET-MAD-S v1.6.0, 2 runs (102 atoms): 413 to 451 s each on 16 vCPUs (AMD EPYC).", "search for a cluster's structures at the lone adatom's depth, on the learned potential PET-OMat-S v1.0.0, 2 runs (102 atoms): 238 to 323 s each on 16 vCPUs (AMD EPYC).", "r²SCAN+rVV10 points of a first look at a cluster (first steps chosen on PET-MAD-S v1.6.0, corrected to them), in the DFT code (102 atoms): 20 s on one H100.", "r²SCAN+rVV10 points of a first look at a cluster (first steps chosen on PET-OMat-S v1.0.0, corrected to them), in the DFT code (102 atoms): 19 s on one H100.", "r²SCAN+rVV10 points that relax a cluster (first steps chosen on PET-MAD-S v1.6.0, corrected to them), in the DFT code (102 atoms): 36 s on one H100.", "r²SCAN+rVV10 points that relax a cluster (first steps chosen on PET-OMat-S v1.0.0, corrected to them), in the DFT code (102 atoms): 17 s on one H100.", "r²SCAN+rVV10 points that relax a cluster, with the search for lower states (first steps chosen on PET-MAD-S v1.6.0, corrected to them), in the DFT code (102 atoms): 60 s on one H100.", "PBEsol points that relax a cluster, with the search for lower states (first steps chosen on PET-OMat-S v1.0.0, corrected to them), in the DFT code, 2 runs (102 atoms): 279 to 324 s each on 16 vCPUs (AMD EPYC, Intel Xeon).", "PBEsol points that relax a cluster, with the search for lower states, in the DFT code (102 atoms): 661 s on 16 vCPUs (AMD EPYC).", "rev-vdW-DF2 points that relax a cluster, with the search for lower states (first steps chosen on PET-OMat-S v1.0.0, corrected to them), in the DFT code, 2 runs (102 atoms): 432 to 995 s each on 16 vCPUs (AMD EPYC 9755, AMD EPYC 9R45).", "r²SCAN+rVV10 single points of a cluster lifted off its slab, with the search for lower states, in the DFT code, 2 runs (3 atoms): 237 to 304 s each on 8 vCPUs (AMD EPYC, AMD EPYC 9755)."]}